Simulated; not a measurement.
{"reaction": "SiH(CH3)3 + O → Si(CH3)3 + OH", "what": "Abstraction in the gas: O takes H from Si.", "about": "One reaction of two uncharged molecules in the gas. The first is a precursor for atomic layer or chemical vapour deposition, a fragment of one or the product of its earlier exchanges, and the other a co-reactant, etchant, by-product or radical that it may meet. Such reactions run where doses overlap, and are only analogues of those on a surface. The reaction was listed by rule, so the same pair may react faster in another way, and its molecules may never have been made. Each is taken as a monomer, though some, such as BH3 and many of Al's, dimerise. Formulas show which atoms are joined, and no multiple bonds.", "method": {"program": "PySCF 2.15.1, in Gaussian basis sets with density fitting. Elements beyond Kr have scalar-relativistic core potentials, and lighter ones no relativity.", "search": "The learned potential OrbMol-v2 searched each molecule's shapes, conformers and spins. It sought the path from random guesses with the bonds half made, and by drawing the free molecules together, and followed each saddle down on both sides. Isomers of one complex are taken to interconvert freely.", "structures": "The lowest few forms of each molecule and the lowest path's saddles were relaxed in ωB97X-D3(BJ), in def2-TZVP with def2-SVP on C and H. So were that path's intermediates, and the reactants' complex and the deepest one where the potential binds them by over 34 kJ/mol, in one whole spin. That functional also gave the harmonic vibrations (by finite differences), the dipoles, the Mayer bond orders and the Hirshfeld charges, whose free atoms are spherical, spin-restricted Hartree–Fock ones.", "energies": "Single points on those structures in def2-TZVPD, with no counterpoise correction. ωB97M-V is the main method, and each molecule has the spin that is lowest in it. Open shells are unrestricted, and so is a singlet saddle, pair's complex or molecule with a partly filled d shell, where ωB97X-D3(BJ) finds that lower. Those states were tested for stability only in that functional, from which the others start. The d⁰ molecules of Cr, Ru and Os were tested too, unless a doubt says otherwise, but are taken as open shells only where all four functionals prefer that by 8 kJ/mol or more, since exact exchange favours it. Other singlet molecules are restricted and untested. r²SCAN has no exact exchange, and usually puts barriers too low. Spin–orbit coupling is left out, but for the levels of free O, OH and halogen atoms, which are from separate first-order PBE0 runs in our DFT code.", "CCSD(T)": "On restricted Hartree–Fock orbitals with a frozen core, in def2-TZVPP, plus MP2's change on going to def2-QZVPP. It isn't extrapolated to a complete basis. Transition metals' outer s and p shells, and the d shells of Ga to Br and In to I, are correlated in these valence bases with no counterpoise correction, which overbinds their saddles and complexes (by up to 26 kJ/mol, or 39%, in a few tests in MP2).", "thermal_terms": "Ideal gases at 1 bar, of rigid rotors with unscaled harmonic vibrations, each in one conformer. The entropy of modes under about 100 cm⁻¹ is damped by Grimme's formula. All the methods share these terms.", "rates": "Transition-state theory from the free reactants over each saddle, with Eckart's tunnelling. That is in series with their meeting, as hard spheres 5 Å across, and with the products' parting, by detailed balance with such a meeting (or for a single product, with its falling apart at kT/h). They're forward rates, in the limit of high pressure, with any complex in a steady state. An error of 10 kJ/mol changes one eightfold at 300 °C. The shared entropies' error can be tenfold too, and isn't in the spread."}, "known_errors": ["Against measurements on small molecules, ωB97M-V missed three of our five marks. Its reaction enthalpies are off by 7 kJ/mol on average (8%) in 27 cases with no transition metal, which passed, and by 20 (24%) in 14 with one, which missed. Its 16 rates of abstraction are off threefold on average, which passed. Its 12 other rates are off twentyfold, and their changes between like cases by 106%, which missed. The worst are its only two of transition metals: Ti(NMe2)4 with NH3 is ten million times too slow, for no known reason, and Fe(CO)4 with H2, which changes spin, 20,000 times too fast. Its 20 activation energies are off by 7 kJ/mol (42%), which missed. In that order CCSD(T), which lacks that Ti case, is off by 6%, 16%, elevenfold, eightfold and 21%. Four more cases have no calculated rate. Nearly all the rates are of silanes and germanes, and none is of Mo, W, Ru, Rh or Ir, nor of an exchange between centres, a silylation, an addition to an oxo or a transfer of O.", "In 47 random cases with a rate, most of them small, a separate search from other random starts gave one over ten times higher in 1 (2%), by 300,000 times, and over ten times lower in 2.", "DFT refines only the potential's lowest saddle for a stage, unless that fails. "], "molecules": {"SiH(CH3)3": {"spin": "singlet", "reacting_bonds": ["Si–H 1.49 Å, order 0.94"], "charges_e": ["Si +0.36"], "dipole_D": 0.64, "symmetry_number": 3}, "O": {"spin": "triplet", "dipole_D": 0.0, "symmetry_number": 1}, "Si(CH3)3": {"spin": "doublet", "dipole_D": 0.75, "symmetry_number": 3}, "OH": {"spin": "doublet", "reacting_bonds": ["O–H 0.98 Å, order 0.99"], "charges_e": ["O -0.17"], "dipole_D": 1.75, "symmetry_number": 1}}, "reaction_enthalpy_at_298_K_kJ_mol": {"ωB97M-V": -30.0, "PW6B95-D3(BJ)": -37.1, "PBE0-D3(BJ)": -47.9, "r²SCAN-D4": -57.8, "CCSD(T)": -29.5, "range": "28.3 kJ/mol, 70% of their mean size", "signs": "agree"}, "of_which_zero_point_kJ_mol": -2.2, "reaction_entropy_at_298_K_J_mol_K": 28.4, "ωB97M-V_reaction_free_energy_at_1_bar_kJ_mol": {"100 °C": -40.6, "200 °C": -43.4, "300 °C": -46.2, "400 °C": -48.8}, "paths": [{"whole_spin": "triplet", "tries": 128, "path": "The lowest found. A lower one may exist.", "stages": [{"saddle_between": "the reactants' complex and the products' complex, by descents in DFT", "imaginary_mode_cm-1": "325i", "enthalpy_over_the_free_reactants_at_298_K_kJ_mol": {"ωB97M-V": -7.7, "PW6B95-D3(BJ)": -17.5, "PBE0-D3(BJ)": -23.4, "r²SCAN-D4": -37.7, "CCSD(T)": 8.2, "range": "45.9 kJ/mol, 243% of their mean size", "signs": "differ"}, "of_which_zero_point_kJ_mol": -7.2, "entropy_at_298_K_J_mol_K": -97.9, "parting": ["Si–H 1.58 Å, order 0.70"], "forming": ["O–H 1.47 Å, order 0.28"], "other_bonds_between_the_two": ["Si–O 2.94 Å, order 0.15"], "charge_on_the_first_reactants_atoms_e": 0.14, "spin_on_them": 0.37, "structure_Å": "C 0.00 0.00 0.00; H -1.06 -0.28 -0.14; H 0.04 0.79 0.76; H 0.54 -0.88 0.39; Si 0.73 0.59 -1.61; H 2.22 1.01 -1.30; C 0.75 -0.76 -2.90; H 1.30 -1.65 -2.54; H -0.28 -1.08 -3.14; H 1.23 -0.42 -3.83; C -0.13 2.12 -2.24; H -1.19 1.91 -2.45; H 0.34 2.49 -3.17; H -0.09 2.93 -1.49; O 3.17 1.85 -0.56"}], "lowest_complexes_found": [{"what": "the reactants' complex", "enthalpy_over_the_free_reactants_at_298_K_kJ_mol": {"ωB97M-V": -6.4, "PW6B95-D3(BJ)": -9.4, "PBE0-D3(BJ)": -9.7, "r²SCAN-D4": -15.7, "range": "9.3 kJ/mol, 90% of their mean size", "signs": "agree"}, "entropy_at_298_K_J_mol_K": -88.5, "parting": ["Si–H 1.51 Å, order 0.88"], "forming": ["O–H 2.07 Å, order 0.07"], "charge_on_the_first_reactants_atoms_e": 0.01, "spin_on_them": 0.1}]}], "rates": {"°C": [100, 200, 300, 400], "log10_rate_constant_cm3_per_molecule_and_s": {"ωB97M-V": [-10.6, -10.7, -10.7, -10.8], "PW6B95-D3(BJ)": [-9.5, -9.7, -9.9, -10.1], "PBE0-D3(BJ)": [-9.3, -9.4, -9.5, -9.7], "r²SCAN-D4": [-9.2, -9.2, -9.2, -9.2], "CCSD(T)": [-12.7, -12.4, -12.2, -12.0], "range": [3.5, 3.2, 3.0, 2.8]}, "ωB97M-V_log10_chance_per_collision": [-1.3, -1.5, -1.6, -1.7], "ωB97M-V_limited_at_300_°C_by": "a saddle", "ωB97M-V_tunnelling_factor_at_the_highest_saddle": [1.0, 1.0, 1.0, 1.0]}, "doubts": ["Some of these results are doubtful; see the notes after them."], "notes_on_the_results": {"doubts": ["DFT didn't confirm the potential's lowest saddle for a stage of the triplet path, so the one given is from its next, which was up to 39 kJ/mol higher."]}, "run_times": ["search over shapes, conformers and spins, with the learned potential OrbMol-v2, 3 runs (2 to 14 atoms): 9 to 17 s each on 4 vCPUs (Intel Xeon).", "ωB97X-D3(BJ) relaxations and vibrations, and single points in four functionals, in PySCF, 4 runs (1 to 14 atoms): 5 to 464 s each on 4 vCPUs (AMD EPYC).", "search for a reaction's path, with the learned potential OrbMol-v2, 2 runs (15 atoms): 257 to 340 s each on 16 vCPUs (AMD EPYC).", "ωB97X-D3(BJ) saddle search and vibrations, and single points in four functionals, in PySCF (15 atoms): 3,276 s on 8 vCPUs (Intel Xeon).", "ωB97X-D3(BJ) relaxation of a complex, its vibrations, and single points in four functionals, in PySCF (15 atoms): 586 s on 8 vCPUs (Intel Xeon).", "CCSD(T) in a triple-zeta basis, and MP2 in that and a quadruple-zeta one, in PySCF, 2 runs (13 to 15 atoms): 1,891 to 4,544 s each on 16 vCPUs (AMD EPYC, Intel Xeon).", "CCSD(T) in a triple-zeta basis, and MP2 in that and a quadruple-zeta one, in PySCF (14 atoms): 525 s on 8 vCPUs (Intel Xeon).", "CCSD(T) in a triple-zeta basis, and MP2 in that and a quadruple-zeta one, in PySCF, 2 runs (1 to 2 atoms): 5 s each on 4 vCPUs (AMD EPYC)."]}